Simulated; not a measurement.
{"formula": "LaMn6Al6", "space_group": "Imm2", "property": "magnetic ground state among collinear orders", "method": {"name": "r²SCAN", "program": "dft", "known_error": "On metals of V to Ni other than oxides and halides in our tests, it told rightly whether a magnet has a net moment or is an antiferromagnet in 82 of 96, made strong magnets' net moments 14% too large on average, and gave moments to 13 of 22 that have no magnetic order. Its competing phases and elements may have used any of our builds. Put on one zero, their energies agreed within 0.13 meV per atom in nine of ten, but about one magnetic run in fifty ended in another state."}, "notes": ["The moments are spins alone, and a site's is that within a sphere whose radius is about 0.4 of its atom's shortest bond.", "A label such as Mn1 counts that element's sites, in the structure's order.", "Plain r²SCAN's moments in the antiferromagnetic metals that we tested were about right where the measured ones are large, but 1 to 2 μB too high where those are about 2 μB or less. Plain r²SCAN also gives moments, small or large, to many metals that have no magnetic order.", "r²SCAN's large moments on Mn made several metals' volumes over 5% too large in our tests."], "caution": "Some of these results are doubtful; see the notes after them.", "values": {"magnetic_order": "antiferromagnetic", "kind_of_order_is_decided_in_this_method": true, "net_moment_μB_per_formula_unit": 0.0, "site_moments_μB": {"La": [0.08, -0.08], "Mn1": [3.33, -3.33], "Mn2": [3.29, -3.29], "Al1": [0.05, -0.05], "Al3": [0.06, -0.06], "Al2": [0.04, -0.04]}, "list_of_orders": [{"order": "the ground state's order (spins opposed in all of the Mn2–Mn2 pairs at 2.65 Å, half of the Mn1–Mn2 pairs at 2.67 Å, none of the Mn1–Mn1 pairs at 4.02 Å and none of the Mn2–Mn2 pairs at 4.49 Å)", "energy_meV_per_magnetic_atom": -82}, {"order": "spins opposed in all of the Mn2–Mn2 pairs at 2.65 Å, half of the Mn1–Mn2 pairs at 2.67 Å, none of the Mn1–Mn1 pairs at 4.02 Å and all of the Mn2–Mn2 pairs at 4.49 Å", "energy_meV_per_magnetic_atom": -77}, {"order": "spins opposed in all of the Mn2–Mn2 pairs at 2.65 Å, half of the Mn1–Mn2 pairs at 2.67 Å, all of the Mn1–Mn1 pairs at 4.02 Å and none of the Mn2–Mn2 pairs at 4.49 Å", "energy_meV_per_magnetic_atom": -73}, {"order": "parallel spins", "energy_meV_per_magnetic_atom": 0}]}, "structure": {"cell": {"a": 8.929, "b": 9.143, "c": 5.202}, "sites": [["La", "2a", 0, 0, 0], ["Mn", "4c", 0.2357, 0, 0.4931], ["Mn", "8e", 0.2485, 0.2547, 0.7626], ["Al", "4c", 0.3476, 0, 0.971], ["Al", "4d", 0, 0.2076, 0.5121], ["Al", "4d", 0, 0.3542, 0.031]], "relaxed_in": "r²SCAN", "starting_structure": "a guess, made by putting other elements into a known structure and scaling its cell"}, "ground_state": {"method": "r²SCAN", "program": "dft", "energy_above_hull_meV_per_atom": 53}, "notes_on_the_results": {"notes": ["By their coarse meshes of k-points, the list's energies can be several meV off.", "The crystal's relaxation began in space group Immm with 13 atoms in the primitive cell, and didn't keep that symmetry.", "Spins are opposed in all of the Mn1–Mn2 pairs at 2.55 Å and in all of the Mn2–Mn2 pairs at 2.60 Å. The spins form (001) layers 1.2 to 1.4 Å apart, two up and two down.", "This is the lowest state found from 17 collinear starts. The list's distances and energies, per Mn, are from rougher runs with fewer k-points, on the structure relaxed from parallel spins. With the two compared states relaxed and with the full k-points, this state lies 145 meV per Mn below parallel spins. The list leaves out further states, from −58 up."]}}